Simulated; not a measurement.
{"series": "The 180° wall on (100), with the tetragonal pattern reversed and the polar layers in register, moving so that the threefold oxygens pass through the cations' plane, into the next tetrahedron along c, with La in place of a cation paired with a vacancy of O, with a charge of +1, at (0, 0, 0) and (0.25, −0.25, −0.25) of the non-polar parent's cell, in a supercell of 192 sites", "what_changes": "the crystal", "about": "These values are gathered from the members' own records, and the series may have further members that aren't given here. A pair of members is compared in the methods that have both. The methods disagree on it if two put it in opposite orders, each by more than any stated margin, and it's otherwise too close to tell if one is within that margin. Signs are counted likewise. A percentage is null where the mean size is within the margin. Agreement between methods doesn't show that they're right.", "quantities": [{"quantity": "the defect's binding energy to the wall, in eV", "methods_and_checks": ["Plane-wave PAW DFT at 0 K in the DFT code. The structures are r²SCAN+rVV10's, and the other methods are single points on those, scaled to their own lattices. No measured binding energy was found. In cells of 1.5 to 2.25 times the area, those of 54 cases in wurtzites changed on average by 7% of their mean size (one more took another form), three in PbTiO₃ by 27% and nine in HfO₂ by 23%."], "members": [{"member": "HfO₂", "note": "From 2 of its places all or part of the flat wall leant or moved, as it relaxed or in the search for lower forms. At its lowest place the wall is partway through a step. Holding it there costs more for a larger area, so the binding depends on the defects' spacing.", "r²SCAN+rVV10": 0.908, "r²SCAN": 0.956, "PBEsol": 0.89, "LDA": 0.871, "HSE06": 1.021}, {"member": "Hf₀.₅Zr₀.₅O₂ (ordered, in planes that alternate along c)", "note": "Deep in B the defect shifted 1 of the rows beside it by over a third of a reversal. The defect's own distortion blurs where the wall lies, so the wall's places are only numbered, as the bands join them. A wall can slide as it relaxes, and several starts can end as one, so the numbered places needn't be those where it was put, nor evenly spaced. In 1 of the 7 relaxed structures, which are marked below, a host atom lies over 1 Å from its place in the clean cell, so the defect has changed its form there. Any value that rests on them includes that change, which in so narrow a cell can take in a whole layer of oxygen. Such a layer can be half reversed, so the wall's places are then only nominal, a lower form at one place may have been refused as another's, and one step's barrier isn't like for like with other defects'. At its lowest place the wall is partway through a step. Holding it there costs more for a larger area, so the binding depends on the defects' spacing.", "r²SCAN+rVV10": 0.844, "r²SCAN": 0.893, "PBEsol": 0.836, "LDA": 0.817, "HSE06": 0.971}, {"member": "ZrO₂", "note": "At 2 of its places the flat wall was no minimum, and all or part of it moved with no barrier. At its lowest place the wall is partway through a step. Holding it there costs more for a larger area, so the binding depends on the defects' spacing.", "r²SCAN+rVV10": 0.82, "r²SCAN": 0.867, "PBEsol": 0.806, "LDA": 0.788, "HSE06": 0.94}], "agreement": {"margin": 0.02, "all methods": {"on_each_member's_sign": {"agree": 3, "disagree": 0}, "on_each_pair's_order": {"agree": 3, "disagree": 0}}, "r²SCAN against r²SCAN+rVV10": {"on_each_member's_sign": {"agree": 3, "disagree": 0}, "on_each_pair's_order": {"agree": 3, "disagree": 0}, "mean_difference": 0.048, "mean_absolute_difference_as_percent_of_the_mean_size": 5.6, "mean_absolute_difference_in_changes_between_members_as_percent_of_their_mean_size": 2.3}, "PBEsol against r²SCAN+rVV10": {"on_each_member's_sign": {"agree": 3, "disagree": 0}, "on_each_pair's_order": {"agree": 3, "disagree": 0}, "mean_difference": -0.0133, "mean_absolute_difference_as_percent_of_the_mean_size": 1.6, "mean_absolute_difference_in_changes_between_members_as_percent_of_their_mean_size": 11.4}, "LDA against r²SCAN+rVV10": {"on_each_member's_sign": {"agree": 3, "disagree": 0}, "on_each_pair's_order": {"agree": 3, "disagree": 0}, "mean_difference": -0.032, "mean_absolute_difference_as_percent_of_the_mean_size": 3.7, "mean_absolute_difference_in_changes_between_members_as_percent_of_their_mean_size": 11.4}, "HSE06 against r²SCAN+rVV10": {"on_each_member's_sign": {"agree": 3, "disagree": 0}, "on_each_pair's_order": {"agree": 3, "disagree": 0}, "mean_difference": 0.12, "mean_absolute_difference_as_percent_of_the_mean_size": 14.0, "mean_absolute_difference_in_changes_between_members_as_percent_of_their_mean_size": 15.9}}}, {"quantity": "the highest climb to pass the defect, in the harder direction, less the clean wall's barrier, in eV", "methods_and_checks": ["Plane-wave PAW DFT at 0 K in the DFT code. The structures are r²SCAN+rVV10's, and the other methods are single points on those, scaled to their own lattices. These barriers are for a periodic cell, and none has been checked against a measurement. In AlN eight defects' effects on one changed by 100% of their mean size, on average, in a cell of twice the area."], "members": [{"member": "HfO₂", "note": "From 2 of its places all or part of the flat wall leant or moved, as it relaxed or in the search for lower forms. At its lowest place the wall is partway through a step. Holding it there costs more for a larger area, so the binding depends on the defects' spacing. Switching carries one part of the defect along, and a wall that leaves it behind wasn't calculated.", "r²SCAN+rVV10": 1.32, "r²SCAN": 1.313, "PBEsol": 1.213, "LDA": 1.238, "HSE06": 1.32}, {"member": "Hf₀.₅Zr₀.₅O₂ (ordered, in planes that alternate along c)", "note": "Deep in B the defect shifted 1 of the rows beside it by over a third of a reversal. The defect's own distortion blurs where the wall lies, so the wall's places are only numbered, as the bands join them. A wall can slide as it relaxes, and several starts can end as one, so the numbered places needn't be those where it was put, nor evenly spaced. In 1 of the 7 relaxed structures, which are marked below, a host atom lies over 1 Å from its place in the clean cell, so the defect has changed its form there. Any value that rests on them includes that change, which in so narrow a cell can take in a whole layer of oxygen. Such a layer can be half reversed, so the wall's places are then only nominal, a lower form at one place may have been refused as another's, and one step's barrier isn't like for like with other defects'. At its lowest place the wall is partway through a step. Holding it there costs more for a larger area, so the binding depends on the defects' spacing. Switching carries one part of the defect along, and a wall that leaves it behind wasn't calculated.", "r²SCAN+rVV10": 1.256, "r²SCAN": 1.265, "PBEsol": 1.17, "LDA": 1.189, "HSE06": 1.31}, {"member": "ZrO₂", "note": "At 2 of its places the flat wall was no minimum, and all or part of it moved with no barrier. At its lowest place the wall is partway through a step. Holding it there costs more for a larger area, so the binding depends on the defects' spacing. Switching carries one part of the defect along, and a wall that leaves it behind wasn't calculated.", "r²SCAN+rVV10": 1.148, "r²SCAN": 1.161, "PBEsol": 1.065, "LDA": 1.063, "HSE06": 1.21}], "agreement": {"margin": 0.02, "all methods": {"on_each_member's_sign": {"agree": 3, "disagree": 0}, "on_each_pair's_order": {"agree": 2, "disagree": 0, "too_close_to_tell": 1}}, "r²SCAN against r²SCAN+rVV10": {"on_each_member's_sign": {"agree": 3, "disagree": 0}, "on_each_pair's_order": {"agree": 3, "disagree": 0}, "mean_difference": 0.005, "mean_absolute_difference_as_percent_of_the_mean_size": 0.8, "mean_absolute_difference_in_changes_between_members_as_percent_of_their_mean_size": 11.6}, "PBEsol against r²SCAN+rVV10": {"on_each_member's_sign": {"agree": 3, "disagree": 0}, "on_each_pair's_order": {"agree": 3, "disagree": 0}, "mean_difference": -0.092, "mean_absolute_difference_as_percent_of_the_mean_size": 7.4, "mean_absolute_difference_in_changes_between_members_as_percent_of_their_mean_size": 14.0}, "LDA against r²SCAN+rVV10": {"on_each_member's_sign": {"agree": 3, "disagree": 0}, "on_each_pair's_order": {"agree": 3, "disagree": 0}, "mean_difference": -0.078, "mean_absolute_difference_as_percent_of_the_mean_size": 6.3, "mean_absolute_difference_in_changes_between_members_as_percent_of_their_mean_size": 10.5}, "HSE06 against r²SCAN+rVV10": {"on_each_member's_sign": {"agree": 3, "disagree": 0}, "on_each_pair's_order": {"agree": 2, "disagree": 0, "too_close_to_tell": 1}, "mean_difference": 0.0387, "mean_absolute_difference_as_percent_of_the_mean_size": 3.1, "mean_absolute_difference_in_changes_between_members_as_percent_of_their_mean_size": 36.0}}}]}